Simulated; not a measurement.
{"title": "Ordered monolayers of R–SH (R = octadecyl) on bare Rh(111)", "method": "Plane-wave PAW DFT in VASP 6.6.1, at 0 K with no vibrations. rev-vdW-DF2 relaxed the structures, and r²SCAN+rVV10, optB88-vdW and BEEF-vdW are single points on those. The three vdW-DFs use VASP's recommended PAW datasets at 500 eV, and r²SCAN+rVV10 harder ones at 600 eV. The single points have real-space projectors, a dipole correction and on a metal a finer mesh of k-points than the relaxations. Smearing is Gaussian, of 0.15 eV on a metal and otherwise 0.03, and energies are extrapolated to none. At each density, rigid molecules with extended chains were packed from random starts, the learned potential PET-MAD-S with D3 relaxed and varied the best of those, and DFT relaxed the lowest few. The free molecule is the lowest of up to four conformers, with its chain extended.", "known_errors": "This kind of calculation missed our marks against measured monolayers, each of which was compared at its measured density, or else at the one with the lowest energy per molecule. For 33 layers the change of work function was off by 0.5 to 0.6 eV (69 to 87%, by the functional), mostly too negative, which is about as poor as guessing one value. Only 8 of those were measured from a clean face, and there rev-vdW-DF2 was off by 0.4 eV (56%). The tilts of 22 were off by 23° (109%), mostly too large. The thicknesses of 13 were off by 18%, and the densities of 18 by 19%, both mostly too small. The energies are unchecked. A second, harder search of 55 random layers found a packing over 0.1 eV lower for 3 of them, by up to 0.3 eV (16%). It moved their changes of work function, which depend strongly on the packing, by about 0.14 eV (12%) on average, and by up to 1.6 eV. Finer k-points moved 16 layers' energies by at most 0.02 eV (0.3% on average). The layer is a perfect crystal with at most three molecules in its cell, on a flat face. So small a cell can space the heads unevenly, which overstates a layer's crowding. A real layer has disordered chains, domains and pinholes, and may rebuild the face, as thiolates do on Cu, Ag and Au by binding adatoms. The search started from the stated form of the head, with acidic protons free to move, so another form may be lower. No barrier to forming the layer, or to its falling apart, was calculated. The energies leave out the entropy that a gas loses on binding, and any solvent, so they don't by themselves say which density forms. ", "face": {"name": "bare Rh(111)", "made": "The slab was cut from the bulk crystal, with 4 atomic layers. The lowest 2 are held at the bulk's places. It keeps the lattice constants of r²SCAN+rVV10, and was relaxed again in each layer's own cell.", "caveat": "In r²SCAN+rVV10 this slab is slightly lower with weak magnetic moments, which are probably an artefact of the functional."}, "molecule": {"formula": "C₁₈H₃₈S", "smiles": "SCCCCCCCCCCCCCCCCCC", "R": "octadecyl"}, "equation": "R–SH → RS* + ½ H₂", "notation": "* marks what is on the face, and a negative energy is downhill from the clean face and the gas. A tilt is from the face's normal, and the thickness runs from the clean face's highest atom to each molecule's highest, both other than H, and is averaged over the cell's molecules. The change of work function is that of the vacuum level over the face, against that under the slab.", "layers": [{"molecules_per_nm²": 5.36, "area_per_molecule_Å²": 18.6, "molecules_in_the_cell": 1, "k_points": "10×10", "energy_of_the_equation_per_molecule_eV": {"rev-vdW-DF2": -3.24, "r²SCAN+rVV10": -3.39, "optB88-vdW": -3.78, "BEEF-vdW": -2.75}, "energy_per_area_in_rev-vdW-DF2_eV_per_nm²": -17.4, "change_of_work_function_eV": {"rev-vdW-DF2": -2.01, "r²SCAN+rVV10": -1.95, "optB88-vdW": -1.98, "BEEF-vdW": -1.81}, "work_function_of_the_clean_slab_eV": {"rev-vdW-DF2": 5.46, "r²SCAN+rVV10": 5.25, "optB88-vdW": 5.47, "BEEF-vdW": 5.37}, "tilt_of_each_tail_degrees": [1], "thickness_Å": 24.9, "gauche_bonds_within_the_cell's_tails": 0, "each_molecule's_bonds_to_the_face_Å": ["S–Rh 2.29, S–Rh 2.29, S–Rh 2.76"], "packings_relaxed_with_the_potential": 52, "DFT's_other_packings_above_it_eV_per_molecule": [0.0, 0.03]}, {"molecules_per_nm²": 4.6, "area_per_molecule_Å²": 21.7, "molecules_in_the_cell": 2, "k_points": "5×9", "energy_of_the_equation_per_molecule_eV": {"rev-vdW-DF2": -3.42, "r²SCAN+rVV10": -3.62, "optB88-vdW": -3.98, "BEEF-vdW": -2.69}, "energy_per_area_in_rev-vdW-DF2_eV_per_nm²": -15.7, "change_of_work_function_eV": {"rev-vdW-DF2": -1.73, "r²SCAN+rVV10": -1.66, "optB88-vdW": -1.67, "BEEF-vdW": -1.54}, "work_function_of_the_clean_slab_eV": {"rev-vdW-DF2": 5.46, "r²SCAN+rVV10": 5.25, "optB88-vdW": 5.46, "BEEF-vdW": 5.36}, "tilt_of_each_tail_degrees": [36, 36], "thickness_Å": 20.6, "gauche_bonds_within_the_cell's_tails": 0, "each_molecule's_bonds_to_the_face_Å": ["S–Rh 2.29, S–Rh 2.29", "S–Rh 2.30, S–Rh 2.31, S–Rh 2.75"], "packings_relaxed_with_the_potential": 80, "DFT's_other_packings_above_it_eV_per_molecule": [0.01, 0.04]}, {"molecules_per_nm²": 4.02, "area_per_molecule_Å²": 24.9, "molecules_in_the_cell": 1, "k_points": "9×9", "energy_of_the_equation_per_molecule_eV": {"rev-vdW-DF2": -3.5, "r²SCAN+rVV10": -3.74, "optB88-vdW": -4.07, "BEEF-vdW": -2.67}, "energy_per_area_in_rev-vdW-DF2_eV_per_nm²": -14.1, "change_of_work_function_eV": {"rev-vdW-DF2": -1.63, "r²SCAN+rVV10": -1.56, "optB88-vdW": -1.59, "BEEF-vdW": -1.44}, "work_function_of_the_clean_slab_eV": {"rev-vdW-DF2": 5.49, "r²SCAN+rVV10": 5.24, "optB88-vdW": 5.46, "BEEF-vdW": 5.35}, "tilt_of_each_tail_degrees": [46], "thickness_Å": 17.8, "gauche_bonds_within_the_cell's_tails": 0, "each_molecule's_bonds_to_the_face_Å": ["S–Rh 2.29, S–Rh 2.30, S–Rh 2.91"], "packings_relaxed_with_the_potential": 60, "DFT's_other_packings_above_it_eV_per_molecule": [0.03, 0.1]}], "between_the_densities": {"molecules_per_nm²_with_the_lowest_energy_per_molecule": {"rev-vdW-DF2": 4.02, "r²SCAN+rVV10": 4.02, "optB88-vdW": 4.02, "BEEF-vdW": 5.36}, "one_density_is_within_0.05_eV_of_the_lowest_in_every_method": false, "energy_of_each_added_molecule_eV": {"from 4.02 to 4.60 per nm²": {"rev-vdW-DF2": -2.8, "r²SCAN+rVV10": -2.8, "optB88-vdW": -3.3, "BEEF-vdW": -2.8}, "from 4.60 to 5.36 per nm²": {"rev-vdW-DF2": -2.1, "r²SCAN+rVV10": -2.0, "optB88-vdW": -2.6, "BEEF-vdW": -3.1}}, "note": "An added molecule's energy is a small difference between two layers, which magnifies their errors several times."}, "structure_of_one_layer": {"molecules_per_nm²": 4.6, "cell_Å": [[-6.696, -6.959, 0.0], [4.018, -2.32, 0.0], [0.0, 0.0, 48.0]], "atoms_Å": ["Rh 2.68 -3.09 1.00 held", "Rh 0.00 -1.55 3.19 held", "Rh 1.35 -2.33 5.37", "Rh 2.68 -3.10 7.61", "Rh 0.00 -3.09 1.00 held", "Rh 1.34 -3.87 3.19 held", "Rh -1.34 -2.33 5.35", "Rh 0.01 -3.12 7.51", "Rh -2.68 -7.73 1.00 held", "Rh -5.36 -6.19 3.19 held", "Rh -4.02 -6.97 5.37", "Rh -2.68 -7.73 7.50", "Rh 1.34 -0.77 1.00 held", "Rh 2.68 -1.55 3.19 held", "Rh -0.00 -0.01 5.35", "Rh 1.34 -0.76 7.61", "Rh -1.34 -5.41 1.00 held", "Rh 0.00 -6.19 3.19 held", "Rh -2.68 -4.66 5.35", "Rh -1.35 -5.37 7.62", "Rh -4.02 -5.41 1.00 held", "Rh -2.68 -6.19 3.19 held", "Rh -1.34 -6.97 5.37", "Rh -4.02 -5.40 7.61", "Rh -2.68 -3.09 1.00 held", "Rh -1.34 -3.87 3.19 held", "Rh -0.01 -4.65 5.36", "Rh -2.70 -3.06 7.50", "S 1.33 -7.77 9.48", "C 1.11 -6.20 10.42", "C 2.17 -6.02 11.50", "C 1.81 -4.85 12.42", "C 2.86 -4.61 13.51", "C 2.47 -3.49 14.47", "C 3.52 -3.23 15.55", "C 3.12 -2.13 16.54", "C 4.18 -1.88 17.62", "C 3.79 -0.79 18.61", "C 4.85 -0.55 19.69", "C 4.46 0.54 20.69", "C 5.52 0.78 21.76", "C 5.13 1.88 22.76", "C 6.18 2.12 23.84", "C 5.78 3.21 24.84", "C 6.83 3.46 25.93", "C 6.44 4.56 26.91", "C 7.47 4.78 28.01", "H 1.11 -5.32 9.73", "H 0.09 -6.26 10.84", "H 3.15 -5.84 11.02", "H 2.26 -6.95 12.09", "H 0.83 -5.05 12.89", "H 1.68 -3.94 11.81", "H 3.83 -4.38 13.04", "H 3.01 -5.54 14.08", "H 2.29 -2.55 13.90", "H 1.50 -3.73 14.95", "H 3.70 -4.17 16.11", "H 4.48 -2.97 15.07", "H 2.16 -2.40 17.02", "H 2.93 -1.19 15.98", "H 4.37 -2.83 18.16", "H 5.14 -1.62 17.14", "H 2.83 -1.06 19.09", "H 3.60 0.15 18.06", "H 5.04 -1.50 20.24", "H 5.81 -0.29 19.21", "H 4.27 1.49 20.14", "H 3.50 0.28 21.17", "H 5.70 -0.16 22.31", "H 6.48 1.05 21.29", "H 4.16 1.61 23.24", "H 4.94 2.82 22.21", "H 7.14 2.38 23.37", "H 6.36 1.18 24.39", "H 5.60 4.16 24.28", "H 4.82 2.95 25.31", "H 7.00 2.52 26.48", "H 7.80 3.71 25.46", "H 5.46 4.32 27.36", "H 6.28 5.50 26.34", "H 7.18 5.60 28.68", "H 8.46 5.04 27.58", "H 7.60 3.87 28.62", "S -6.68 -8.11 9.44", "C -6.81 -6.70 10.64", "C -5.63 -6.65 11.61", "C -5.85 -5.56 12.66", "C -4.71 -5.41 13.67", "C -5.01 -4.33 14.72", "C -3.91 -4.14 15.76", "C -4.25 -3.05 16.78", "C -3.18 -2.83 17.85", "C -3.56 -1.74 18.86", "C -2.49 -1.50 19.93", "C -2.88 -0.41 20.93", "C -1.82 -0.16 22.01", "C -2.21 0.93 23.00", "C -1.16 1.17 24.08", "C -1.55 2.26 25.08", "C -0.50 2.50 26.17", "C -0.90 3.57 27.17", "C 0.15 3.79 28.27", "H -6.90 -5.77 10.07", "H -7.77 -6.87 11.17", "H -4.71 -6.45 11.04", "H -5.50 -7.63 12.10", "H -6.80 -5.76 13.21", "H -6.01 -4.59 12.14", "H -3.77 -5.17 13.14", "H -4.54 -6.38 14.18", "H -5.18 -3.36 14.20", "H -5.96 -4.57 15.23", "H -3.73 -5.10 16.29", "H -2.96 -3.89 15.26", "H -5.21 -3.31 17.28", "H -4.44 -2.10 16.25", "H -2.99 -3.78 18.39", "H -2.22 -2.57 17.36", "H -4.52 -2.00 19.34", "H -3.75 -0.79 18.31", "H -2.30 -2.44 20.48", "H -1.53 -1.23 19.45", "H -3.07 0.54 20.38", "H -3.84 -0.67 21.41", "H -1.63 -1.10 22.55", "H -0.86 0.10 21.52", "H -3.17 0.67 23.48", "H -2.40 1.88 22.45", "H -0.19 1.44 23.60", "H -0.97 0.23 24.63", "H -1.73 3.21 24.54", "H -2.51 2.00 25.55", "H -0.31 1.55 26.71", "H 0.47 2.77 25.70", "H -1.87 3.30 27.63", "H -1.08 4.53 26.64", "H -0.15 4.59 28.97", "H 1.12 4.07 27.84", "H 0.30 2.87 28.86"]}, "run_times": ["rev-vdW-DF2 relaxation of a molecule in VASP, with the learned potential PET-MAD-S choosing the steps, 2 runs (57 atoms): 484 to 577 s each on 32 vCPUs (AMD EPYC).", "single points of a molecule in VASP, in rev-vdW-DF2, optB88-vdW, BEEF-vdW (57 atoms): 556 s on 32 vCPUs (AMD EPYC).", "single points of a molecule in VASP, in r²SCAN+rVV10 (57 atoms): 564 s on 32 vCPUs (AMD EPYC).", "rev-vdW-DF2 relaxation of a molecule in VASP, with the learned potential PET-MAD-S choosing the steps (2 atoms): 160 s on 8 vCPUs (AMD EPYC).", "single points of a molecule in VASP, in rev-vdW-DF2, optB88-vdW, BEEF-vdW (2 atoms): 206 s on 8 vCPUs (AMD EPYC).", "single points of a molecule in VASP, in r²SCAN+rVV10 (2 atoms): 183 s on 8 vCPUs (AMD EPYC).", "search over packings with the learned potential PET-MAD-S and D3, 2 runs (68 to 72 atoms): 349 to 458 s each on 16 vCPUs (AMD EPYC).", "rev-vdW-DF2 relaxation in VASP, with the learned potential PET-MAD-S choosing the steps, 12 runs (68 to 140 atoms): 3,244 to 21,400 s each on 32 vCPUs (AMD EPYC, Intel Xeon).", "rev-vdW-DF2 relaxation in VASP, with the learned potential PET-MAD-S choosing the steps, 7 runs (12 to 28 atoms): 1,023 to 4,602 s each on 16 vCPUs (AMD EPYC, Intel Xeon).", "single points in VASP, in rev-vdW-DF2, optB88-vdW, BEEF-vdW, 4 runs (68 to 140 atoms): 2,393 to 10,286 s each on 32 vCPUs (AMD EPYC, Intel Xeon).", "single points in VASP, in r²SCAN+rVV10, 6 runs (12 to 140 atoms): 2,230 to 12,310 s each on 32 vCPUs (AMD EPYC, Intel Xeon).", "single points in VASP, in rev-vdW-DF2, with spin, 3 runs (68 to 140 atoms): 1,068 to 5,179 s each on 32 vCPUs (AMD EPYC).", "single points in VASP, in rev-vdW-DF2, optB88-vdW, BEEF-vdW, 4 runs (12 to 28 atoms): 2,897 to 7,260 s each on 16 vCPUs (AMD EPYC, Intel Xeon).", "search over packings with the learned potential PET-MAD-S and D3 (140 atoms): 720 s on 32 vCPUs (AMD EPYC)."]}